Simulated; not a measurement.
{"series": "Thermal ALD on RuAl(100) from [RuCl2(CO)3]2", "what_changes": "the co-reactant", "about": "These values are gathered from the members' own records, and the series may have further members that aren't given here. A pair of members is compared in the methods that have both. The methods disagree on it if two put it in opposite orders, each by more than any stated margin, and it's otherwise too close to tell if one is within that margin. Signs are counted likewise. A percentage is null where the mean size is within the margin. Agreement between methods doesn't show that they're right.", "quantities": [{"quantity": "the width of the film's window of self-limited growth up to 400 °C, in K (25 for each temperature in it)", "methods_and_checks": ["Our own mean-field simulations of thermal ALD on one face of the film, every 25 °C from 50 to 650 °C, with rate constants from plane-wave DFT: rev-vdW-DF2's structures and vibrations, and each functional's single points. Doses are 10 Pa of the precursor for 2 s and 100 Pa of each co-reactant for 10 s. optB88-vdW is close kin to rev-vdW-DF2, and RPBE has no dispersion, which can give a molecule a false barrier to landing. The model has only the film's own surface and buries free carbon only where a quantity says so, so it can miss the decomposition that ends a real window. It assumes that by-products never return, so that an uphill cycle can run, that a dose of Si or B limits itself, and that just one layer of a compound film can react in a cycle, and mixes freely. It also assumes that H and a co-reactant's own species don't crowd the precursor's, though in DFT's layers they do. Many windows rest on that, so a note gives rev-vdW-DF2's value with shared crowding where it differs. Each cycle has its own list of steps, whose choice can change a carbon-bearing precursor's growth hundreds of times, and decide whether there is any. A full layer can jam, since a step's products need their whole size in it, which can give a false lack of growth. Growth can be very sensitive to those sizes: making one residue 7% smaller cut one cycle's a hundredfold, and giving fragments that differ only in H their own sizes, in place of one, moved some onsets by over 200 K, in several functionals alike. Growth counts as the film's where it's near its composition, the precursor doesn't go on depositing with its residues, and no one foreign solid stays favoured, with over one atom a nm² of its foreign elements on the face, through all the doses (in unlimited growth, the precursor's) of the last cycle, or of most of the last ones where they swing. One usually is after some dose, so a real film may be impure. Growth doesn't count as self-limited where a longer dose of the precursor, or of a co-reactant with Al or Zn, was found to raise the deposit steeply, to several layers. All four functionals put every checked deposition from a halide, a carbonyl or RuO4 too far uphill, by about half of its enthalpy's mean size, so a lack of growth, or etching, may be false even where they agree. This model missed our pass mark against published processes (70% of each outcome right, and temperatures within 50 K, better than guessing their median and 75% in order). So did an earlier version, whose cases guided its changes. It ran at its own doses, on flat faces, and is fitted to no case, but wasn't built blind to any. Growth counted, self-limited or not, at any temperature that the paper tried, unless one foreign solid stayed favoured. The figures are rev-vdW-DF2's. Its new cases are too few for a pass. Of 6 processes that grew the metal, it grew it in 3, but all of those are just old cases with one more dose. In 6 that grew an oxide or a nitride, it grew no metal, but nothing else either. For 7 precursors, its temperatures of decomposition were a mean 219 K from the published ones (42% of the absolute temperature; +162 K with its sign), or 120 K (23%; +40 K) if their carbon can become graphite, against 85 K for guessing their median. Many of the published ones are only upper bounds, and one is disputed. On the old cases, which are no test of the changes, it grew the metal in 19 of the 24 that did (RPBE in 4, and rev-vdW-DF2 in 2 if every adsorbate crowds every other), and wrongly in 3 of the 11 that didn't. It was off by 78 K (16%; +58 K) in 18 lowest reported temperatures of growth, against 47 K for guessing, and by 267 K (50%; +255 K) in 8 of decomposition, or 126 K (24%; +37 K) with graphite, against 86 K. Temperatures outside 50 to 650 °C count as those ends, and without graphite 9 of the 15 precursors didn't decompose below 650 °C. Most of the processes that grew the metal burn the ligands of Ru, Rh or Ir, and none confirms the model's growth from a chloride, or of a silicide or an aluminide. The model also missed our pass mark on published processes for Co, Cu, Ni, Pt, W and four nitrides, with no silicide or aluminide among them. They were listed beforehand, but the model was then changed after runs on closely related cycles, and a few weren't calculated. In rev-vdW-DF2 it grew the metal in 13 of 15 that did (7 if every adsorbate crowds every other, and 4 in RPBE), though two of those were only a Cu precursor's own decomposition. The count stayed at 13 until more of nitrogen's steps were added, which made it 14, but that came after these results had been seen, so the gain is no test. It grew the metal in just 2 of 12 more that had been set aside as poorer tests. It grew a conducting nitride in 2 of 10 that did, and only from 450 °C. Of 28 that gave an oxide, another nitride or nothing, it wrongly grew the conductor in 11 (4 with that crowding), and nothing in 14. With O₂ or O₃ as the only co-reactant, all 12 processes of Co, Cu, Ni and W really gave oxides, but it gave the metal in 7. It was off by a mean 122 K (23% of the absolute temperature; +89 K with its sign) in 11 lowest reported temperatures of growth, most of all on the nitrides, against 79 K for guessing their median. In 11 temperatures of decomposition, many only bounds and none on Cu or Ni, it was off by 264 K (51%; +264 K), or 135 K (26%; +84 K) with graphite, against 66 K. Those figures count as 650 °C the 2 that didn't grow below that, and the 7 that didn't decompose (1 with graphite)."], "members": [{"member": "Al(C2H5)3", "note": "Any metal from the precursor by itself grows at this compound face's rates, though it would soon cover the face, so such growth may be false. The precursor's carbon has no sink in the model's main runs, so any that stays shuts the face, and limits the growth by assumption. A lack of deposition by the precursor alone, or a window's upper end, is therefore no sign that it's stable. In the other limit, if its carbon can also become graphite with no barrier, which may be too easy, the precursor alone first goes on depositing at 475 °C in rev-vdW-DF2. Only bare C atoms and chains become graphite, so any other fragments can jam the face, and delay that by over 100 K.", "rev-vdW-DF2": 0.0, "r²SCAN+rVV10": 0.0, "optB88-vdW": 0.0, "RPBE": 0.0}, {"member": "Al(CH3)2Cl and then H2", "note": "Any metal from the precursor by itself grows at this compound face's rates, though it would soon cover the face, so such growth may be false. The precursor's carbon has no sink in the model's main runs, so any that stays shuts the face, and limits the growth by assumption. A lack of deposition by the precursor alone, or a window's upper end, is therefore no sign that it's stable. In the other limit, if its carbon can also become graphite with no barrier, which may be too easy, the precursor alone first goes on depositing at 475 °C in rev-vdW-DF2. Only bare C atoms and chains become graphite, so any other fragments can jam the face, and delay that by over 100 K. In rev-vdW-DF2 at 350 to 400 °C a dose converts or removes nearly all of the main solid in the one layer within reach, so with a deeper reach it might go on.", "rev-vdW-DF2": 0.0, "r²SCAN+rVV10": 0.0, "optB88-vdW": 0.0, "RPBE": 0.0}, {"member": "Al(CH3)3", "note": "Any metal from the precursor by itself grows at this compound face's rates, though it would soon cover the face, so such growth may be false. The precursor's carbon has no sink in the model's main runs, so any that stays shuts the face, and limits the growth by assumption. A lack of deposition by the precursor alone, or a window's upper end, is therefore no sign that it's stable. In the other limit, if its carbon can also become graphite with no barrier, which may be too easy, the precursor alone first goes on depositing at 475 °C in rev-vdW-DF2. Only bare C atoms and chains become graphite, so any other fragments can jam the face, and delay that by over 100 K. In rev-vdW-DF2 at 350 to 375 °C a dose converts or removes nearly all of the main solid in the one layer within reach, so with a deeper reach it might go on.", "rev-vdW-DF2": 0.0, "r²SCAN+rVV10": 0.0, "optB88-vdW": 0.0, "RPBE": 0.0}, {"member": "Al(CH3)3 and then H2", "note": "Any metal from the precursor by itself grows at this compound face's rates, though it would soon cover the face, so such growth may be false. The precursor's carbon has no sink in the model's main runs, so any that stays shuts the face, and limits the growth by assumption. A lack of deposition by the precursor alone, or a window's upper end, is therefore no sign that it's stable. In the other limit, if its carbon can also become graphite with no barrier, which may be too easy, the precursor alone first goes on depositing at 475 °C in rev-vdW-DF2. Only bare C atoms and chains become graphite, so any other fragments can jam the face, and delay that by over 100 K. In rev-vdW-DF2 at 350 to 375 °C a dose converts or removes nearly all of the main solid in the one layer within reach, so with a deeper reach it might go on.", "rev-vdW-DF2": 0.0, "r²SCAN+rVV10": 0.0, "optB88-vdW": 0.0, "RPBE": 0.0}, {"member": "Al(CH3CH(CH2)CH3)3", "note": "Any metal from the precursor by itself grows at this compound face's rates, though it would soon cover the face, so such growth may be false. The precursor's carbon has no sink in the model's main runs, so any that stays shuts the face, and limits the growth by assumption. A lack of deposition by the precursor alone, or a window's upper end, is therefore no sign that it's stable. In the other limit, if its carbon can also become graphite with no barrier, which may be too easy, the precursor alone first goes on depositing at 475 °C in rev-vdW-DF2. Only bare C atoms and chains become graphite, so any other fragments can jam the face, and delay that by over 100 K.", "rev-vdW-DF2": 0.0, "r²SCAN+rVV10": 0.0, "optB88-vdW": 0.0, "RPBE": 0.0}, {"member": "Al(N(CH3)2)3 and then H2", "note": "Any metal from the precursor by itself grows at this compound face's rates, though it would soon cover the face, so such growth may be false. The precursor's carbon has no sink in the model's main runs, so any that stays shuts the face, and limits the growth by assumption. A lack of deposition by the precursor alone, or a window's upper end, is therefore no sign that it's stable. In the other limit, if its carbon can also become graphite with no barrier, which may be too easy, the precursor alone first goes on depositing at 475 °C in rev-vdW-DF2. Only bare C atoms and chains become graphite, so any other fragments can jam the face, and delay that by over 100 K.", "rev-vdW-DF2": 0.0, "r²SCAN+rVV10": 0.0, "optB88-vdW": 0.0, "RPBE": 0.0}, {"member": "AlCl3 and then H2", "note": "Any metal from the precursor by itself grows at this compound face's rates, though it would soon cover the face, so such growth may be false. The precursor's carbon has no sink in the model's main runs, so any that stays shuts the face, and limits the growth by assumption. A lack of deposition by the precursor alone, or a window's upper end, is therefore no sign that it's stable. In the other limit, if its carbon can also become graphite with no barrier, which may be too easy, the precursor alone first goes on depositing at 475 °C in rev-vdW-DF2. Only bare C atoms and chains become graphite, so any other fragments can jam the face, and delay that by over 100 K.", "rev-vdW-DF2": 0.0, "r²SCAN+rVV10": 0.0, "optB88-vdW": 0.0, "RPBE": 0.0}, {"member": "AlH(CH3)2", "note": "Any metal from the precursor by itself grows at this compound face's rates, though it would soon cover the face, so such growth may be false. The precursor's carbon has no sink in the model's main runs, so any that stays shuts the face, and limits the growth by assumption. A lack of deposition by the precursor alone, or a window's upper end, is therefore no sign that it's stable. In the other limit, if its carbon can also become graphite with no barrier, which may be too easy, the precursor alone first goes on depositing at 475 °C in rev-vdW-DF2. Only bare C atoms and chains become graphite, so any other fragments can jam the face, and delay that by over 100 K. No calculated solid limits how fast AlH3 can leave, so that volatility is assumed.", "rev-vdW-DF2": 0.0, "r²SCAN+rVV10": 0.0, "optB88-vdW": 0.0, "RPBE": 0.0}, {"member": "AlH3(N(CH3)3)", "note": "Any metal from the precursor by itself grows at this compound face's rates, though it would soon cover the face, so such growth may be false. The precursor's carbon has no sink in the model's main runs, so any that stays shuts the face, and limits the growth by assumption. A lack of deposition by the precursor alone, or a window's upper end, is therefore no sign that it's stable. In the other limit, if its carbon can also become graphite with no barrier, which may be too easy, the precursor alone first goes on depositing at 475 °C in rev-vdW-DF2. Only bare C atoms and chains become graphite, so any other fragments can jam the face, and delay that by over 100 K. No calculated solid limits how fast AlH3 can leave, so that volatility is assumed.", "rev-vdW-DF2": 0.0, "r²SCAN+rVV10": 0.0, "optB88-vdW": 0.0, "RPBE": 0.0}], "agreement": {"margin": 25.0, "all methods but RPBE": {"on_each_member's_sign": {"agree": 0, "disagree": 0, "too_close_to_tell": 9}, "on_each_pair's_order": {"agree": 0, "disagree": 0, "too_close_to_tell": 36}}, "all methods": {"on_each_member's_sign": {"agree": 0, "disagree": 0, "too_close_to_tell": 9}, "on_each_pair's_order": {"agree": 0, "disagree": 0, "too_close_to_tell": 36}}, "r²SCAN+rVV10 against rev-vdW-DF2": {"on_each_member's_sign": {"agree": 0, "disagree": 0, "too_close_to_tell": 9}, "on_each_pair's_order": {"agree": 0, "disagree": 0, "too_close_to_tell": 36}, "mean_difference": 0.0, "mean_absolute_difference_as_percent_of_the_mean_size": null, "mean_absolute_difference_in_changes_between_members_as_percent_of_their_mean_size": null}, "optB88-vdW against rev-vdW-DF2": {"on_each_member's_sign": {"agree": 0, "disagree": 0, "too_close_to_tell": 9}, "on_each_pair's_order": {"agree": 0, "disagree": 0, "too_close_to_tell": 36}, "mean_difference": 0.0, "mean_absolute_difference_as_percent_of_the_mean_size": null, "mean_absolute_difference_in_changes_between_members_as_percent_of_their_mean_size": null}, "RPBE against rev-vdW-DF2": {"on_each_member's_sign": {"agree": 0, "disagree": 0, "too_close_to_tell": 9}, "on_each_pair's_order": {"agree": 0, "disagree": 0, "too_close_to_tell": 36}, "mean_difference": 0.0, "mean_absolute_difference_as_percent_of_the_mean_size": null, "mean_absolute_difference_in_changes_between_members_as_percent_of_their_mean_size": null}}}]}